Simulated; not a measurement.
{"formula": "La2GeAt2", "space_group": "R-3m", "property": "orbital make-up of the electronic states", "method": {"name": "r²SCAN+rVV10, with Löwdin's projections of the states", "program": "our DFT code", "known_error": "In our tests on 61 crystals, our DFT code and VASP agreed within 0.05 eV on a centre and 1 point on a share nine times in ten, but another choice of orbitals often changes a share by 10 to 60% of itself, and typically moves a centre by 0.1 eV, or by 0.3 for an early metal's d and 0.7 for a metal's p."}, "notes": ["Our DFT code projects the states on free atoms' orbitals, made orthogonal by Löwdin's method, and our own script averages over energy, so counts and shares are approximate.", "A shell's centre is the mean energy of the middle 80% of its filled states, over all its element's atoms, and its marks are the means around their 10% and 90% points. Its count includes its share of the bonds, so a formally empty shell has one too.", "Energies are from the valence-band top, and states are counted down to −12 eV, or −17 for La 5d, Ge 4s, Ge 4p and At 6p. A shell may have gaps between its marks, so its centre is a mean and needn't be a level. Weight in a distant band can pull a mark far out, and the centre too.", "The shares of the highest filled and the lowest empty state are means over any states that are degenerate with them. Those within 0.3 eV can differ, since a flatter band nearby can outweigh that state.", "The rest of the states lies in shells that aren't named, such as most elements' outer s, or in no orbital, as between the atoms. Most metals' empty p shells aren't projected on, so their neighbours' counts and shares take in part of that weight.", "The d shell of La is wide enough to take in part of the neighbours' states, so its weight in the filled states can be too high.", "The f shell of La is empty in the free atom, so its count is mixed in from other states, and its weight in the filled states depends much on the projection.", "r²SCAN puts the empty f levels of La too low, so their share of the lowest empty states can be too high.", "These states are calculated without spin–orbit coupling, which would split At 6p, and could mix or swap the make-up of the band edges.", "The remaining notes are on the crystal's structure and ground state.", "Nearly all the compounds of At from which the hull is built are copies of like elements' compounds, so a missing competing phase is likelier than usual.", "Spin–orbit coupling, left out unless a result names it, is strong in At. In our r²SCAN tests it raised four astatides' formation energies by 0.2 eV per At atom, lowered KAtF₄'s by as much, and narrowed the astatides' gaps by up to 0.9 eV.", "The ground state's two gaps alone don't show whether spin–orbit coupling has inverted the bands.", "With spin–orbit coupling a gap in r²SCAN+rVV10 is usually too narrow, unless the bands are inverted, so it needn't be nearer the real one than the gap without."], "caution": "The crystal's structure or ground state is in some doubt; see the notes after the results.", "structure": {"cell": {"a": 4.492, "c": 33.33}, "sites": [["La", "6c", 0, 0, 0.3834], ["Ge", "3a", 0, 0, 0], ["At", "6c", 0, 0, 0.2177]], "relaxed_in": "r²SCAN+rVV10", "starting_structure": "a guess, made by putting other elements into another crystal's structure, with its cell estimated from like compounds, by learned potentials and a fit to DFT's volumes"}, "values": {"filled_shells": {"La 5d": {"electrons_per_atom": 1.9, "centre_eV": -1.74, "lower_mark_eV": -7.1, "upper_mark_eV": -0.2}, "La 4f": {"electrons_per_atom": 0.1, "centre_eV": -0.92, "lower_mark_eV": -3.4, "upper_mark_eV": -0.1}, "Ge 4s": {"electrons_per_atom": 1.4, "centre_eV": -6.81, "lower_mark_eV": -7.0, "upper_mark_eV": -6.3}, "Ge 4p": {"electrons_per_atom": 3.3, "centre_eV": -0.53, "lower_mark_eV": -3.4, "upper_mark_eV": -0.2}, "At 6p": {"electrons_per_atom": 5.2, "centre_eV": -2.72, "lower_mark_eV": -3.6, "upper_mark_eV": -1.8}}, "shares_within_0.3_eV_of_the_valence_band_top_percent": {"Ge 4p": 48, "La 5d": 37, "At 6p": 6, "La 4f": 6, "the rest": 2}, "shares_within_0.3_eV_of_the_conduction_band_bottom_percent": {"La 5d": 87, "At 6p": 4, "La 4f": 3, "Ge 4p": 3, "the rest": 2}, "shares_of_the_highest_filled_state_percent": {"Ge 4p": 44, "La 5d": 28, "At 6p": 16, "La 4f": 11, "the rest": 1}, "shares_of_the_lowest_empty_state_percent": {"La 5d": 95, "At 6p": 3, "the rest": 2}}, "ground_state": {"method": "r²SCAN+rVV10", "program": "our DFT code", "energy_above_hull_meV_per_atom": 0, "magnetic_order": "none"}, "notes_on_the_results": {"notes": ["The remaining notes are on the crystal's structure and ground state.", "At its size, the gap in r²SCAN+rVV10 is typically 20 to 40% too narrow, by our tests, and can be under half the real one."]}, "run_times": {"this_property": ["Our DFT code, r²SCAN+rVV10 single point with density of states (5 atoms, 8×8×8 k-mesh, 14×14×14 k-mesh for the density of states): 30 s on 16 vCPUs (Intel Xeon)."]}}